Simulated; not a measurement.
{"material": "P6₃/mmc Ta₂GaC(0001) on I4/mmm Li₂CN₂(101)", "family": "metals on semiconductors and insulators", "design": {"substrate": "Li2CN2", "film": "Ta2GaC", "fit": 1}, "method": "One abrupt interface between two stoichiometric slabs in vacuum, at 0 K, with the film strained to the substrate. Indices are on the axes of each space group's standard setting. Each crystal was relaxed beforehand in r²SCAN+rVV10 in VASP. The learned potential PET-MAD ranked its faces and endings, and with D3 chose the arrangement, and but for magnetic metals and some other magnets set the film's thinning and inner displacements and each slab's far face, which DFT holds as they are. r²SCAN+rVV10 in our DFT code (PAW, 480 eV, dipole correction) relaxed up to 6 Å on each side of the interface, and the same atoms of each slab alone, for up to three pairs of endings. The values are those of the pair with the highest work of separation less the cost of its two cuts, which is the potential's less what the bare slabs gain in DFT. Band edges are those of the unstrained bulk crystals in HSE06, plus any spin–orbit shift from r²SCAN in VASP, lined up by the atoms' potentials in each slab's middle, and followed to the interface along any field there.", "check_against_measurements": {"summary": "The barriers were compared with published measurements on 249 pairs, whatever face was measured and with a pair's two barriers related by its measured gap, and were 0.45 eV off for electrons and 0.53 for holes (root mean square), with the largest misses on wide gaps. Their differences between two substrates under one metal beat predicting none, though for electrons only narrowly without the gaps of over 5 eV, but those between two metals on one substrate didn't: they were 0.44 eV off against 0.38, though 70% of those measured at 0.2 eV or more had the right sign. The works were compared with those of 62 pairs, mostly from liquid drops on ceramics or glass and then raised by 28% (the median by which the solid metals' calculated surface energies exceed their liquids' measured surface tensions), and were 0.76 J/m² too high on average, most of all on nitrides, SiC and diamond, and their differences were worse than predicting none (1.04 against 0.54 J/m²). The dipole is unchecked. Where two metals' barriers were calculated to differ by 0.65 eV or more, the measured difference was typically a third of that, so a ranking of metals is the calculation's, and may not hold in real contacts. The 25 electron barriers that were calculated at 0.6 eV or less, with 1.5 eV or more for holes, were 0.5 eV too low on average. About a fifth of the library was added after this comparison: most of its magnets, ordered alloys and semimetals, every crystal of over 24 atoms, and those with Pr, Nd or a noble gas. Eleven electron barriers with those metals, seven of them Cr's, were then 0.77 eV off, or 0.43 without Cr on BN, which was 2.2 eV too low. Three more were stopped unfinished.", "properties": {"electron barrier": {"bar": "missed, with an error in a change of substrate of 0.63 eV, against a bar of 0.40 and 1.31 for predicting no change", "least_change_taken_as_resolved": "0.65 eV"}, "hole barrier": {"bar": "missed, with an error in a change of substrate of 0.80 eV, against a bar of 0.40 and 1.71 for predicting no change", "least_change_taken_as_resolved": "0.8 eV"}}, "failed": {"a barrier's change between two metals on one substrate": "an error of 0.44 eV, against a bar of 0.40 and 0.38 for predicting no change", "work of separation": "an error in a change of 1.04 J/m², against a bar of 0.45 and 0.54 for predicting no change"}}, "known_limit": "Against measurements of liquid metals on crystals with a gap, this method's works of separation did worse than predicting no change. They are those of ideal, clean faces, and can be many times the measured ones, above all on diamond, SiC and nitrides. Our DFT code often warns that a k-mesh, which is shifted off Γ, lacks the crystal's symmetry. For 107 bulk crystals with that warning, the HSE06 gaps were within 0.1 eV of VASP's. Its effect on the slabs is untested.", "warnings": ["Nothing tests how far the two crystals would react in time, or whether this interface could be grown. Other faces, endings or oxygen contents can give very different values."], "caution": "Some of these results are doubtful; see the notes after them.", "substrate": {"formula": "Li2CN2", "space_group": "I4/mmm", "lattice_lengths_A": [3.635, 3.635, 8.727], "face": "(101)", "cells_in_the_ending": 1, "outer_planes_before_relaxing": "Li, N at 0.4 Å, C at 0.8 Å, N at 1.3 Å", "on_the_relaxed_bare_face": "each element's outermost atom lies at a depth of 0.0 Å for Li, 0.3 Å for N and 0.7 Å for C", "hse06_gap_eV": 4.92, "r2scan_rvv10_gap_without_spin_orbit_coupling_eV": 3.94, "spin_orbit_coupling_included": false, "bare_ionisation_energy_eV": 5.17, "bare_electron_affinity_eV": 0.25}, "film": {"formula": "Ta2GaC", "space_group": "P6_3/mmc", "lattice_lengths_A": [3.097, 3.097, 13.534], "face": "(0001)", "cells_in_the_ending": 1, "outer_planes_before_relaxing": "Ta, C at 1.2 Å, Ta at 2.5 Å", "on_the_relaxed_bare_face": "each element's outermost atom lies at a depth of 0.0 Å for Ta, 1.1 Å for C and 4.5 Å for Ga", "note": "The lattice lengths are the unstrained crystal's, and the bare levels the strained film's.", "bare_work_function_eV": 5.04}, "fit": "12 cells of Ta₂GaC(0001) on 6 of Li₂CN₂(101), with [1-210] along [10-1], in 103.1 Å² and 276 atoms; the film is strained by +1.8% and +1.7% in the plane and −1.7% along its normal", "values": {"electron_barrier_eV": 1.98, "hole_barrier_eV": 2.94, "work_of_separation_J_per_m2": 0.76, "shortest_distance_across_A": 2.24, "interface_dipole_eV": 2.81}, "standard_errors": {}, "definitions": {"electron_barrier_eV": "The substrate's conduction edge less the Fermi level.", "hole_barrier_eV": "The Fermi level less the substrate's valence edge.", "work_of_separation_J_per_m2": "The energy to part the interface into two relaxed slabs, with the film still strained.", "shortest_distance_across_A": "The shortest distance between an atom of the substrate and one of the film.", "interface_dipole_eV": "How far joining raises the film's levels against the substrate's, from where a common vacuum level puts them."}, "search": ["the learned potential PET-MAD, with D3's dispersion, relaxed 32 placings of 2 pairs of endings, and has a work of separation of 0.93 J/m² for this one", "Li₂CN₂ ends, before relaxing and in one cell of its face, in Li, N at 0.4 Å, C at 0.8 Å, N at 1.3 Å", "Ta₂GaC ends, before relaxing and in one cell of its face, in Ta, C at 1.2 Å, Ta at 2.5 Å"], "other_endings": ["in the same DFT with Ta₂GaC ending in Ga, Ta at 2.1 Å, which ranks 0.23 J/m² behind: electron barrier 2.65 eV, hole barrier 2.27 eV, dipole +1.53 eV and work of separation 0.60 J/m², with a bare work function of 4.42 eV for Ta₂GaC and Ga–N nearest across (its joined cell's furthest atom, of Ga, moved 1.34 Å; less sure, for a rearranged joined cell)"], "bonding": "shortest distance across 2.24 Å (Ta–N, the film's atom first); contacts within 1.17 times their covalent radii and 0.7 Å of both atoms' shortest: Ta–N 5.8 per nm² at 2.24–2.58 Å, Ta–Li 10.7 per nm² at 2.72–3.19 Å", "structure": {"cell_A": [[0.0, 9.454, 0.0], [-10.906, 0.0, 0.0], [0.0, 0.0, 46.08]], "symbols": "Li N C N Li Li N C N Li Li N C N Li Li N C N Li Li N C N Li Li N C N Li Li N C N Li Li N C N Li Li N C N Li Li N C N Li Li N C N Li Li N C N Li Li N C N Li Li N C N Li Li N C N Li Li N C N Li Li N C N Li Li N C N Li Li N C N Li Li N C N Li Li N C N Li Li N C N Li Li N C N Li Li N C N Li Li N C N Li Li N C N Li Li N C N Li Li N C N Li Li N C N Li Li N C N Li Li N C N Li Li N C N Li Li N C N Li Li N C N Li Li N C N Li Li N C N Li Ga Ta C Ta Ga Ta C Ta Ga Ta C Ta Ga Ta C Ta Ga Ta C Ta Ga Ta C Ta Ga Ta C Ta Ga Ta C Ta Ga Ta C Ta Ga Ta C Ta Ga Ta C Ta Ga Ta C Ta Ga Ta C Ta Ga Ta C Ta Ga Ta C Ta Ga Ta C Ta Ga Ta C Ta Ga Ta C Ta Ga Ta C Ta Ga Ta C Ta Ga Ta C Ta Ga Ta C Ta Ga Ta C Ta Ga Ta C Ta", "substrate_atoms": 180, "positions_from_the_learned_potential_A": [[-7.27, 9.0, 6.99], [-5.45, 8.25, 7.28], [-5.45, 7.11, 7.71], [-5.45, 5.96, 8.14], [-7.27, 5.13, 8.54], [-5.46, 5.87, 10.2], [-7.27, 5.0, 10.59], [-5.45, 8.59, 11.06], [-5.45, 7.45, 11.52], [-7.27, 6.58, 11.88], [-5.45, 7.27, 13.56], [-7.27, 6.4, 13.93], [-7.27, 5.26, 14.4], [-5.45, 8.85, 14.87], [-7.27, 7.97, 15.24], [-5.45, 8.67, 16.92], [-7.27, 7.79, 17.28], [-7.27, 6.66, 17.75], [-7.27, 5.52, 18.23], [-7.27, 9.37, 18.59], [-7.27, 5.34, 20.27], [-7.27, 9.12, 20.71], [-7.28, 8.02, 21.26], [-7.3, 6.92, 21.82], [-5.49, 6.03, 22.03], [-7.34, 6.77, 23.93], [-5.41, 5.91, 24.28], [-9.43, 5.38, 25.32], [-7.46, 8.44, 25.33], [-5.27, 7.9, 25.34], [-5.45, 4.28, 6.99], [-3.63, 3.52, 7.28], [-3.63, 2.38, 7.71], [-3.64, 1.23, 8.14], [-5.45, 0.4, 8.54], [-3.64, 1.14, 10.2], [-5.45, 0.27, 10.59], [-3.64, 3.86, 11.06], [-3.64, 2.73, 11.52], [-5.45, 1.85, 11.88], [-3.64, 2.55, 13.56], [-5.45, 1.67, 13.93], [-5.45, 0.53, 14.4], [-3.64, 4.12, 14.87], [-5.45, 3.25, 15.24], [-3.64, 3.94, 16.92], [-5.45, 3.07, 17.28], [-5.45, 1.93, 17.75], [-5.45, 0.8, 18.23], [-5.45, 4.64, 18.59], [-5.45, 0.62, 20.27], [-5.47, 4.47, 20.68], [-5.49, 3.34, 21.14], [-5.5, 2.21, 21.62], [-3.64, 1.42, 21.83], [-5.35, 2.23, 23.63], [-3.48, 1.61, 23.91], [-7.37, 0.09, 24.78], [-5.25, 3.73, 25.41], [-3.46, 2.88, 25.45], [-3.64, 9.0, 6.99], [-1.81, 8.25, 7.28], [-1.82, 7.11, 7.71], [-1.82, 5.96, 8.14], [-3.63, 5.13, 8.54], [-1.82, 5.87, 10.2], [-3.64, 5.0, 10.59], [-1.82, 8.59, 11.06], [-1.82, 7.45, 11.52], [-3.64, 6.58, 11.88], [-1.82, 7.27, 13.56], [-3.64, 6.4, 13.93], [-3.64, 5.26, 14.4], [-1.82, 8.85, 14.87], [-3.64, 7.97, 15.24], [-1.82, 8.67, 16.92], [-3.64, 7.79, 17.28], [-3.64, 6.66, 17.75], [-3.64, 5.52, 18.23], [-3.64, 9.37, 18.59], [-3.64, 5.34, 20.27], [-3.64, 9.21, 20.67], [-3.69, 8.07, 21.1], [-3.72, 6.93, 21.54], [-1.82, 6.2, 21.87], [-3.67, 6.93, 23.54], [-1.79, 6.21, 23.93], [-5.32, 4.84, 24.86], [-3.69, 8.67, 24.35], [-1.76, 8.17, 25.05], [-1.82, 4.28, 6.99], [-10.9, 3.52, 7.28], [-10.9, 2.38, 7.71], [-10.91, 1.23, 8.14], [-1.82, 0.4, 8.54], [-0.0, 1.14, 10.2], [-1.82, 0.27, 10.59], [-0.0, 3.86, 11.06], [0.0, 2.73, 11.52], [-1.82, 1.85, 11.88], [0.0, 2.55, 13.56], [-1.82, 1.67, 13.93], [-1.82, 0.53, 14.4], [0.0, 4.12, 14.87], [-1.82, 3.25, 15.24], [0.0, 3.94, 16.92], [-1.82, 3.07, 17.28], [-1.82, 1.93, 17.75], [-1.82, 0.8, 18.23], [-1.82, 4.64, 18.59], [-1.82, 0.62, 20.27], [-1.82, 4.58, 20.65], [-1.82, 3.42, 20.99], [-1.82, 2.25, 21.36], [-10.89, 1.47, 21.81], [-1.84, 2.39, 23.28], [-0.1, 1.79, 23.94], [-3.58, 0.4, 24.14], [-2.01, 4.44, 25.62], [-0.72, 2.78, 25.54], [-10.91, 9.0, 6.99], [-9.09, 8.25, 7.28], [-9.09, 7.11, 7.71], [-9.09, 5.96, 8.14], [-10.9, 5.13, 8.54], [-9.09, 5.87, 10.2], [-0.0, 5.0, 10.59], [-9.09, 8.59, 11.06], [-9.09, 7.45, 11.52], [0.0, 6.58, 11.88], [-9.09, 7.27, 13.56], [0.0, 6.4, 13.93], [0.0, 5.26, 14.4], [-9.09, 8.85, 14.87], [-0.0, 7.97, 15.24], [-9.09, 8.67, 16.92], [0.0, 7.79, 17.28], [0.0, 6.66, 17.75], [0.0, 5.52, 18.23], [0.0, 9.37, 18.59], [0.0, 5.34, 20.27], [-10.89, 9.24, 20.67], [-10.86, 8.09, 21.09], [-10.83, 6.94, 21.51], [-9.09, 5.99, 22.03], [-10.9, 7.0, 23.48], [-9.26, 5.83, 24.21], [-1.9, 5.35, 24.78], [-10.91, 8.81, 24.24], [-9.49, 8.16, 25.43], [-9.09, 4.28, 6.99], [-7.27, 3.52, 7.28], [-7.27, 2.38, 7.71], [-7.27, 1.23, 8.14], [-9.09, 0.4, 8.54], [-7.27, 1.14, 10.2], [-9.09, 0.27, 10.59], [-7.27, 3.86, 11.06], [-7.27, 2.73, 11.52], [-9.09, 1.85, 11.88], [-7.27, 2.55, 13.56], [-9.09, 1.67, 13.93], [-9.09, 0.53, 14.4], [-7.27, 4.12, 14.87], [-9.09, 3.25, 15.24], [-7.27, 3.94, 16.92], [-9.09, 3.07, 17.28], [-9.09, 1.93, 17.75], [-9.09, 0.8, 18.23], [-9.09, 4.64, 18.59], [-9.09, 0.62, 20.27], [-9.08, 4.46, 20.68], [-9.03, 3.33, 21.14], [-8.99, 2.2, 21.61], [-7.23, 1.26, 21.99], [-9.06, 2.11, 23.6], [-7.27, 1.17, 24.2], [-0.06, 0.56, 24.1], [-9.59, 4.93, 26.49], [-6.76, 2.53, 25.63], [-1.33, 3.37, 39.09], [-10.42, 3.38, 36.99], [-0.43, 4.95, 35.78], [-1.34, 3.38, 34.56], [-10.42, 3.38, 32.43], [-1.34, 3.41, 30.29], [-0.44, 4.95, 29.03], [-10.36, 3.38, 27.96], [-6.78, 3.37, 39.09], [-4.97, 3.38, 36.99], [-5.88, 4.95, 35.78], [-6.79, 3.38, 34.56], [-4.97, 3.38, 32.43], [-6.77, 3.41, 30.32], [-5.88, 4.94, 29.06], [-5.04, 3.38, 27.78], [-9.51, 1.8, 39.09], [-7.7, 1.8, 36.99], [-8.61, 3.38, 35.78], [-9.52, 1.8, 34.56], [-7.7, 1.8, 32.43], [-9.51, 1.8, 30.34], [-8.6, 3.41, 29.16], [-7.69, 1.8, 28.07], [-1.33, 0.22, 39.09], [-10.42, 0.23, 36.99], [-0.43, 1.8, 35.78], [-1.34, 0.23, 34.56], [-10.42, 0.22, 32.43], [-1.33, 0.22, 30.34], [-0.41, 1.8, 29.17], [-10.44, 0.24, 27.96], [-4.06, 1.8, 39.09], [-2.25, 1.8, 36.99], [-3.15, 3.38, 35.78], [-4.07, 1.8, 34.56], [-2.24, 1.8, 32.43], [-4.06, 1.84, 30.32], [-3.17, 3.38, 29.05], [-2.22, 1.75, 28.02], [-6.78, 0.22, 39.09], [-4.97, 0.23, 36.99], [-5.88, 1.8, 35.78], [-6.79, 0.23, 34.56], [-4.97, 0.22, 32.43], [-6.79, 0.2, 30.32], [-5.86, 1.83, 29.15], [-4.95, 0.27, 27.97], [-9.51, 8.1, 39.09], [-7.7, 8.1, 36.99], [-8.61, 0.22, 35.78], [-9.52, 8.1, 34.56], [-7.7, 8.1, 32.43], [-9.49, 8.09, 30.29], [-8.61, 0.18, 29.1], [-7.63, 8.17, 27.71], [-1.33, 6.53, 39.09], [-10.42, 6.53, 36.99], [-0.43, 8.1, 35.78], [-1.34, 6.53, 34.56], [-10.42, 6.53, 32.43], [-1.34, 6.5, 30.29], [-0.43, 8.12, 29.13], [-10.42, 6.57, 27.91], [-4.06, 8.1, 39.09], [-2.25, 8.1, 36.99], [-3.15, 0.22, 35.78], [-4.07, 8.1, 34.56], [-2.24, 8.1, 32.43], [-4.07, 8.09, 30.33], [-3.16, 0.21, 29.17], [-2.26, 8.08, 27.99], [-6.78, 6.53, 39.09], [-4.97, 6.53, 36.99], [-5.88, 8.1, 35.78], [-6.79, 6.53, 34.56], [-4.97, 6.53, 32.43], [-6.82, 6.53, 30.28], [-5.89, 8.12, 29.1], [-4.96, 6.55, 27.99], [-9.51, 4.95, 39.09], [-7.7, 4.95, 36.99], [-8.61, 6.53, 35.78], [-9.52, 4.95, 34.56], [-7.7, 4.95, 32.43], [-9.53, 4.98, 30.34], [-8.59, 6.56, 29.02], [-7.74, 4.94, 27.91], [-4.06, 4.95, 39.09], [-2.25, 4.95, 36.99], [-3.15, 6.53, 35.78], [-4.07, 4.95, 34.56], [-2.24, 4.95, 32.43], [-4.06, 4.93, 30.28], [-3.14, 6.49, 29.1], [-2.26, 4.89, 27.75]], "relaxed_positions_A": [[-7.27, 9.0, 6.99], [-5.45, 8.25, 7.28], [-5.45, 7.11, 7.71], [-5.45, 5.96, 8.14], [-7.27, 5.13, 8.54], [-5.46, 5.87, 10.2], [-7.27, 5.0, 10.59], [-5.45, 8.59, 11.06], [-5.45, 7.45, 11.52], [-7.27, 6.58, 11.88], [-5.45, 7.27, 13.56], [-7.27, 6.4, 13.93], [-7.27, 5.26, 14.4], [-5.45, 8.85, 14.87], [-7.27, 7.97, 15.24], [-5.45, 8.67, 16.92], [-7.27, 7.79, 17.28], [-7.27, 6.66, 17.75], [-7.27, 5.52, 18.23], [-7.27, 9.37, 18.59], [-7.27, 5.34, 20.27], [-7.27, 9.11, 20.67], [-7.29, 8.0, 21.22], [-7.32, 6.9, 21.77], [-5.5, 6.03, 22.05], [-7.32, 6.74, 23.96], [-5.4, 5.91, 24.18], [-9.43, 5.4, 25.34], [-7.43, 8.43, 25.19], [-5.34, 7.87, 25.3], [-5.45, 4.28, 6.99], [-3.63, 3.52, 7.28], [-3.63, 2.38, 7.71], [-3.64, 1.23, 8.14], [-5.45, 0.4, 8.54], [-3.64, 1.14, 10.2], [-5.45, 0.27, 10.59], [-3.64, 3.86, 11.06], [-3.64, 2.73, 11.52], [-5.45, 1.85, 11.88], [-3.64, 2.55, 13.56], [-5.45, 1.67, 13.93], [-5.45, 0.53, 14.4], [-3.64, 4.12, 14.87], [-5.45, 3.25, 15.24], [-3.64, 3.94, 16.92], [-5.45, 3.07, 17.28], [-5.45, 1.93, 17.75], [-5.45, 0.8, 18.23], [-5.45, 4.64, 18.59], [-5.45, 0.62, 20.27], [-5.47, 4.47, 20.65], [-5.49, 3.33, 21.11], [-5.5, 2.2, 21.58], [-3.63, 1.4, 21.85], [-5.36, 2.22, 23.65], [-3.47, 1.62, 23.9], [-7.32, 0.08, 24.66], [-5.27, 3.73, 25.32], [-3.46, 2.93, 25.42], [-3.64, 9.0, 6.99], [-1.81, 8.25, 7.28], [-1.82, 7.11, 7.71], [-1.82, 5.96, 8.14], [-3.63, 5.13, 8.54], [-1.82, 5.87, 10.2], [-3.64, 5.0, 10.59], [-1.82, 8.59, 11.06], [-1.82, 7.45, 11.52], [-3.64, 6.58, 11.88], [-1.82, 7.27, 13.56], [-3.64, 6.4, 13.93], [-3.64, 5.26, 14.4], [-1.82, 8.85, 14.87], [-3.64, 7.97, 15.24], [-1.82, 8.67, 16.92], [-3.64, 7.79, 17.28], [-3.64, 6.66, 17.75], [-3.64, 5.52, 18.23], [-3.64, 9.37, 18.59], [-3.64, 5.34, 20.27], [-3.64, 9.22, 20.64], [-3.69, 8.08, 21.08], [-3.73, 6.93, 21.51], [-1.83, 6.22, 21.88], [-3.7, 6.91, 23.56], [-1.81, 6.23, 23.89], [-5.33, 4.83, 24.76], [-3.76, 8.67, 24.32], [-1.81, 8.15, 24.98], [-1.82, 4.28, 6.99], [-10.9, 3.52, 7.28], [-10.9, 2.38, 7.71], [-10.91, 1.23, 8.14], [-1.82, 0.4, 8.54], [-0.0, 1.14, 10.2], [-1.82, 0.27, 10.59], [-0.0, 3.86, 11.06], [0.0, 2.73, 11.52], [-1.82, 1.85, 11.88], [0.0, 2.55, 13.56], [-1.82, 1.67, 13.93], [-1.82, 0.53, 14.4], [0.0, 4.12, 14.87], [-1.82, 3.25, 15.24], [0.0, 3.94, 16.92], [-1.82, 3.07, 17.28], [-1.82, 1.93, 17.75], [-1.82, 0.8, 18.23], [-1.82, 4.64, 18.59], [-1.82, 0.62, 20.27], [-1.82, 4.6, 20.62], [-1.82, 3.42, 20.97], [-1.82, 2.26, 21.34], [-10.89, 1.47, 21.84], [-1.84, 2.43, 23.3], [-0.11, 1.79, 23.91], [-3.61, 0.41, 24.12], [-2.01, 4.43, 25.54], [-0.67, 2.85, 25.5], [-10.91, 9.0, 6.99], [-9.09, 8.25, 7.28], [-9.09, 7.11, 7.71], [-9.09, 5.96, 8.14], [-10.9, 5.13, 8.54], [-9.09, 5.87, 10.2], [-0.0, 5.0, 10.59], [-9.09, 8.59, 11.06], [-9.09, 7.45, 11.52], [0.0, 6.58, 11.88], [-9.09, 7.27, 13.56], [0.0, 6.4, 13.93], [0.0, 5.26, 14.4], [-9.09, 8.85, 14.87], [0.0, 7.97, 15.24], [-9.09, 8.67, 16.92], [0.0, 7.79, 17.28], [0.0, 6.66, 17.75], [0.0, 5.52, 18.23], [0.0, 9.37, 18.59], [0.0, 5.34, 20.27], [-10.9, 9.24, 20.64], [-10.85, 8.09, 21.07], [-10.82, 6.94, 21.5], [-9.1, 5.98, 22.07], [-10.91, 7.0, 23.51], [-9.27, 5.87, 24.24], [-1.91, 5.35, 24.72], [-10.9, 8.81, 24.23], [-9.42, 8.12, 25.36], [-9.09, 4.28, 6.99], [-7.27, 3.52, 7.28], [-7.27, 2.38, 7.71], [-7.27, 1.23, 8.14], [-9.09, 0.4, 8.54], [-7.27, 1.14, 10.2], [-9.09, 0.27, 10.59], [-7.27, 3.86, 11.06], [-7.27, 2.73, 11.52], [-9.09, 1.85, 11.88], [-7.27, 2.55, 13.56], [-9.09, 1.67, 13.93], [-9.09, 0.53, 14.4], [-7.27, 4.12, 14.87], [-9.09, 3.25, 15.24], [-7.27, 3.94, 16.92], [-9.09, 3.07, 17.28], [-9.09, 1.93, 17.75], [-9.09, 0.8, 18.23], [-9.09, 4.64, 18.59], [-9.09, 0.62, 20.27], [-9.08, 4.45, 20.65], [-9.03, 3.31, 21.13], [-8.98, 2.18, 21.61], [-7.23, 1.22, 22.02], [-9.04, 2.07, 23.67], [-7.21, 1.19, 24.12], [-0.06, 0.56, 24.09], [-9.61, 4.88, 26.48], [-6.77, 2.55, 25.57], [-1.33, 3.33, 39.06], [-10.43, 3.33, 36.97], [-0.43, 4.91, 35.76], [-1.34, 3.33, 34.53], [-10.43, 3.33, 32.4], [-1.34, 3.36, 30.25], [-0.46, 4.89, 28.98], [-10.37, 3.29, 27.94], [-6.78, 3.33, 39.06], [-4.97, 3.33, 36.97], [-5.88, 4.91, 35.76], [-6.79, 3.33, 34.53], [-4.97, 3.33, 32.4], [-6.76, 3.36, 30.27], [-5.87, 4.9, 29.03], [-5.03, 3.34, 27.79], [-9.51, 1.75, 39.06], [-7.7, 1.75, 36.97], [-8.61, 3.33, 35.76], [-9.52, 1.76, 34.53], [-7.7, 1.75, 32.4], [-9.51, 1.76, 30.29], [-8.58, 3.34, 29.1], [-7.7, 1.74, 28.0], [-1.33, 0.18, 39.06], [-10.43, 0.18, 36.97], [-0.43, 1.75, 35.76], [-1.34, 0.18, 34.53], [-10.43, 0.18, 32.4], [-1.32, 0.17, 30.3], [-0.42, 1.74, 29.11], [-10.44, 0.2, 27.9], [-4.06, 1.75, 39.06], [-2.25, 1.75, 36.97], [-3.16, 3.33, 35.76], [-4.07, 1.76, 34.53], [-2.25, 1.75, 32.4], [-4.07, 1.77, 30.27], [-3.17, 3.34, 29.01], [-2.23, 1.71, 27.96], [-6.78, 0.18, 39.06], [-4.97, 0.18, 36.97], [-5.88, 1.75, 35.76], [-6.79, 0.18, 34.53], [-4.97, 0.18, 32.4], [-6.79, 0.16, 30.28], [-5.86, 1.78, 29.08], [-4.96, 0.19, 27.93], [-9.51, 8.05, 39.06], [-7.7, 8.06, 36.97], [-8.61, 0.18, 35.76], [-9.52, 8.06, 34.53], [-7.7, 8.06, 32.4], [-9.5, 8.04, 30.24], [-8.62, 0.13, 29.06], [-7.62, 8.11, 27.75], [-1.33, 6.48, 39.06], [-10.43, 6.48, 36.97], [-0.43, 8.06, 35.76], [-1.34, 6.48, 34.53], [-10.43, 6.48, 32.4], [-1.34, 6.45, 30.24], [-0.43, 8.08, 29.08], [-10.44, 6.51, 27.89], [-4.06, 8.05, 39.06], [-2.25, 8.06, 36.97], [-3.16, 0.18, 35.76], [-4.07, 8.06, 34.53], [-2.25, 8.06, 32.4], [-4.06, 8.05, 30.29], [-3.16, 0.18, 29.1], [-2.26, 8.05, 27.95], [-6.78, 6.48, 39.06], [-4.97, 6.48, 36.97], [-5.88, 8.06, 35.76], [-6.79, 6.48, 34.53], [-4.97, 6.48, 32.4], [-6.8, 6.49, 30.24], [-5.88, 8.06, 29.07], [-4.98, 6.51, 27.92], [-9.51, 4.9, 39.06], [-7.7, 4.91, 36.97], [-8.61, 6.48, 35.76], [-9.52, 4.91, 34.53], [-7.7, 4.9, 32.4], [-9.52, 4.92, 30.26], [-8.59, 6.53, 28.98], [-7.73, 4.9, 27.89], [-4.06, 4.9, 39.06], [-2.25, 4.91, 36.97], [-3.16, 6.48, 35.76], [-4.07, 4.91, 34.53], [-2.25, 4.9, 32.4], [-4.05, 4.89, 30.23], [-3.14, 6.44, 29.03], [-2.27, 4.85, 27.72]], "largest_force_eV_per_A": 0.057}, "notes_on_the_results": {"warnings": ["The joined cell has rearranged, moving an atom of N in Li₂CN₂ by 2.1 Å, and another search could end elsewhere."]}, "run_times": ["structure search with the learned potential PET-MAD and D3 (276 atoms): 1,523 s on 16 vCPUs (AMD EPYC).", "r²SCAN+rVV10 potentials and edges of a bulk crystal in our DFT code (5 atoms): 3 s on 16 vCPUs (AMD EPYC).", "HSE06 band edges of a bulk crystal in our DFT code (5 atoms): 5 s on 16 vCPUs (AMD EPYC).", "r²SCAN+rVV10 relaxation of a slab in our DFT code, 5 runs (96 to 276 atoms): 96 to 1,319 s each on 16 vCPUs (AMD EPYC).", "r²SCAN+rVV10 single point of a slab in our DFT code, 2 runs (276 atoms): 407 to 484 s each on 60 vCPUs (Intel Xeon).", "r²SCAN+rVV10 single point of a slab in our DFT code, 3 runs (96 to 180 atoms): 46 to 135 s each on 16 vCPUs (AMD EPYC, Intel Xeon)."]}